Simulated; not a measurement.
{"series": "On LaCl₃(10-10), one La atom takes 1 of a neutral base", "what_changes": "the ligand", "about": "These values are gathered from the members' own records, and the series may have further members that aren't given here. A pair of members is compared in the methods that have both. The methods disagree on it if two put it in opposite orders, each by more than any stated margin, and it's otherwise too close to tell if one is within that margin. Signs are counted likewise. A percentage is null where the mean size is within the margin. Agreement between methods doesn't show that they're right.", "quantities": [{"quantity": "the energy to take up the last ligand, in eV", "methods_and_checks": ["A model of a step in thermal atomic layer etching. Materials and reagents are varied systematically, so this pair needn't be a known or workable etch. Each value is the energy of its equation's right side less the left, so a large positive one is a very unfavourable step. What isn't in square brackets is a gas. Each gas is the one written molecule, though some would condense or form dimers, as those of Al and Ga do strongly. Plane-wave PAW DFT, with no zero-point terms. Learned potentials proposed the structures, r²SCAN+rVV10 converged them, and any other method is a single point on those. RPBE has no dispersion term, so can put a state that dispersion binds, as it does a large adsorbed molecule, far too high. This sort of step hasn't been checked against measurements on surfaces. With two or more ligands on the atom, one search alone can miss a far lower form. "], "members": [{"member": "CO", "note": "[surface] + CO → [La with 1 CO].", "r²SCAN+rVV10": -0.51, "HSE06-D3(BJ)": -0.49, "rev-vdW-DF2": -0.47, "RPBE": -0.14, "ωB97M-V": -0.49}, {"member": "DME", "note": "[surface] + DME → [La with 1 DME]. With 1 DME, 1 of the surface's own Cl has gone to a new site, and that state's energy includes this, on which the methods can differ much. DME is 1,2-dimethoxyethane.", "r²SCAN+rVV10": -1.29, "HSE06-D3(BJ)": -1.27, "rev-vdW-DF2": -1.17, "RPBE": 0.05, "ωB97M-V": -1.4}, {"member": "NH₃", "note": "[surface] + NH₃ → [La with 1 NH₃].", "r²SCAN+rVV10": -1.23, "HSE06-D3(BJ)": -1.22, "rev-vdW-DF2": -1.13, "RPBE": -0.71, "ωB97M-V": -1.27}, {"member": "NMe₃", "note": "[surface] + NMe₃ → [La with 1 NMe₃]. NMe₃ is trimethylamine.", "r²SCAN+rVV10": -1.0, "HSE06-D3(BJ)": -1.02, "rev-vdW-DF2": -0.91, "RPBE": -0.1, "ωB97M-V": -1.11}, {"member": "N₂H₄", "note": "[surface] + N₂H₄ → [La with 1 N₂H₄]. With 1 N₂H₄, 1 of the surface's own Cl has gone to a new site, and that state's energy includes this, on which the methods can differ much.", "r²SCAN+rVV10": -1.36, "HSE06-D3(BJ)": -1.34, "rev-vdW-DF2": -1.26, "RPBE": -0.72, "ωB97M-V": -1.28}, {"member": "PEt₃", "note": "[surface] + PEt₃ → [La with 1 PEt₃]. PEt₃ is triethylphosphine.", "r²SCAN+rVV10": -1.34, "HSE06-D3(BJ)": -1.52, "rev-vdW-DF2": -1.23, "RPBE": -0.18, "ωB97M-V": -1.43}, {"member": "PF₃", "note": "[surface] + PF₃ → [La with 1 PF₃].", "r²SCAN+rVV10": -0.55, "HSE06-D3(BJ)": -0.56, "rev-vdW-DF2": -0.4, "RPBE": 0.08, "ωB97M-V": -0.5}, {"member": "PMe₃", "note": "[surface] + PMe₃ → [La with 1 PMe₃]. PMe₃ is trimethylphosphine.", "r²SCAN+rVV10": -1.3, "HSE06-D3(BJ)": -1.44, "rev-vdW-DF2": -1.19, "RPBE": -0.4, "ωB97M-V": -1.35}, {"member": "SMe₂", "note": "[surface] + SMe₂ → [La with 1 SMe₂]. SMe₂ is dimethyl sulfide.", "r²SCAN+rVV10": -1.02, "HSE06-D3(BJ)": -1.09, "rev-vdW-DF2": -0.95, "RPBE": -0.24, "ωB97M-V": -1.07}, {"member": "THF", "note": "[surface] + THF → [La with 1 THF]. THF is tetrahydrofuran.", "r²SCAN+rVV10": -1.25, "HSE06-D3(BJ)": -1.24, "rev-vdW-DF2": -1.14, "RPBE": -0.31, "ωB97M-V": -1.36}, {"member": "TMEDA", "note": "[surface] + TMEDA → [La with 1 TMEDA]. TMEDA is tetramethylethylenediamine.", "r²SCAN+rVV10": -1.26, "HSE06-D3(BJ)": -1.3, "rev-vdW-DF2": -1.13, "RPBE": 0.37, "ωB97M-V": -1.49}, {"member": "dmpe", "note": "[surface] + dmpe → [La with 1 dmpe]. dmpe is 1,2-bis(dimethylphosphino)ethane.", "r²SCAN+rVV10": -2.14, "HSE06-D3(BJ)": -2.41, "rev-vdW-DF2": -1.96, "RPBE": -0.44, "ωB97M-V": -2.28}, {"member": "en", "note": "[surface] + en → [La with 1 en]. With 1 en, 1 of the surface's own Cl has gone to a new site, and that state's energy includes this, on which the methods can differ much. en is ethylenediamine.", "r²SCAN+rVV10": -1.93, "HSE06-D3(BJ)": -1.97, "rev-vdW-DF2": -1.81, "RPBE": -0.95, "ωB97M-V": -1.94}, {"member": "py", "note": "[surface] + pyridine → [La with 1 py]. py is pyridine.", "r²SCAN+rVV10": -1.29, "HSE06-D3(BJ)": -1.33, "rev-vdW-DF2": -1.2, "RPBE": -0.47, "ωB97M-V": -1.37}], "agreement": {"margin": 0.03, "all methods but RPBE": {"on_each_member's_sign": {"agree": 14, "disagree": 0}, "on_each_pair's_order": {"agree": 67, "disagree": 12, "too_close_to_tell": 12}}, "all methods": {"on_each_member's_sign": {"agree": 11, "disagree": 3}, "on_each_pair's_order": {"agree": 47, "disagree": 37, "too_close_to_tell": 7}}, "HSE06-D3(BJ) against r²SCAN+rVV10": {"on_each_member's_sign": {"agree": 14, "disagree": 0}, "on_each_pair's_order": {"agree": 78, "disagree": 1, "too_close_to_tell": 12}, "mean_difference": -0.0521, "mean_absolute_difference_as_percent_of_the_mean_size": 5.1, "mean_absolute_difference_in_changes_between_members_as_percent_of_their_mean_size": 19.7}, "rev-vdW-DF2 against r²SCAN+rVV10": {"on_each_member's_sign": {"agree": 14, "disagree": 0}, "on_each_pair's_order": {"agree": 78, "disagree": 1, "too_close_to_tell": 12}, "mean_difference": 0.109, "mean_absolute_difference_as_percent_of_the_mean_size": 8.7, "mean_absolute_difference_in_changes_between_members_as_percent_of_their_mean_size": 8.0}, "ωB97M-V against r²SCAN+rVV10": {"on_each_member's_sign": {"agree": 14, "disagree": 0}, "on_each_pair's_order": {"agree": 69, "disagree": 7, "too_close_to_tell": 15}, "mean_difference": -0.0621, "mean_absolute_difference_as_percent_of_the_mean_size": 6.7, "mean_absolute_difference_in_changes_between_members_as_percent_of_their_mean_size": 20.0}, "RPBE against r²SCAN+rVV10": {"on_each_member's_sign": {"agree": 11, "disagree": 3}, "on_each_pair's_order": {"agree": 57, "disagree": 21, "too_close_to_tell": 13}, "mean_difference": 0.951, "mean_absolute_difference_as_percent_of_the_mean_size": 76.2, "mean_absolute_difference_in_changes_between_members_as_percent_of_their_mean_size": 96.6}}}, {"quantity": "the energy for the atom to leave with its ligands, in eV", "methods_and_checks": ["A model of a step in thermal atomic layer etching. Materials and reagents are varied systematically, so this pair needn't be a known or workable etch. Each value is the energy of its equation's right side less the left, so a large positive one is a very unfavourable step. What isn't in square brackets is a gas. Each gas is the one written molecule, though some would condense or form dimers, as those of Al and Ga do strongly. Plane-wave PAW DFT, with no zero-point terms. Learned potentials proposed the structures, r²SCAN+rVV10 converged them, and any other method is a single point on those. RPBE has no dispersion term, so can put a state that dispersion binds, as it does a large adsorbed molecule, far too high. This sort of step hasn't been checked against measurements on surfaces. With two or more ligands on the atom, one search alone can miss a far lower form. "], "members": [{"member": "CO", "note": "[La with 1 CO] → [vacancy] + LaCl₃(CO).", "r²SCAN+rVV10": 4.93, "HSE06-D3(BJ)": 5.1, "rev-vdW-DF2": 4.48, "RPBE": 2.05, "ωB97M-V": 5.46}, {"member": "DME", "note": "[La with 1 DME] → [vacancy] + LaCl₃(DME). With 1 DME, 1 of the surface's own Cl has gone to a new site, and that state's energy includes this, on which the methods can differ much.", "r²SCAN+rVV10": 4.37, "HSE06-D3(BJ)": 4.57, "rev-vdW-DF2": 3.94, "RPBE": 1.03, "ωB97M-V": 4.88}, {"member": "NH₃", "note": "[La with 1 NH₃] → [vacancy] + LaCl₃(NH₃).", "r²SCAN+rVV10": 4.9, "HSE06-D3(BJ)": 5.05, "rev-vdW-DF2": 4.44, "RPBE": 1.95, "ωB97M-V": 5.41}, {"member": "NMe₃", "note": "[La with 1 NMe₃] → [vacancy] + LaCl₃(NMe₃).", "r²SCAN+rVV10": 4.45, "HSE06-D3(BJ)": 4.64, "rev-vdW-DF2": 4.02, "RPBE": 1.37, "ωB97M-V": 5.02}, {"member": "N₂H₄", "note": "[La with 1 N₂H₄] → [vacancy] + LaCl₃(N₂H₄). With 1 N₂H₄, 1 of the surface's own Cl has gone to a new site, and that state's energy includes this, on which the methods can differ much.", "r²SCAN+rVV10": 4.95, "HSE06-D3(BJ)": 5.16, "rev-vdW-DF2": 4.52, "RPBE": 2.03, "ωB97M-V": 5.41}, {"member": "PEt₃", "note": "[La with 1 PEt₃] → [vacancy] + LaCl₃(PEt₃).", "r²SCAN+rVV10": 4.91, "HSE06-D3(BJ)": 5.17, "rev-vdW-DF2": 4.47, "RPBE": 1.54, "ωB97M-V": 5.52}, {"member": "PF₃", "note": "[La with 1 PF₃] → [vacancy] + LaCl₃(PF₃).", "r²SCAN+rVV10": 4.97, "HSE06-D3(BJ)": 5.19, "rev-vdW-DF2": 4.51, "RPBE": 2.04, "ωB97M-V": 5.54}, {"member": "PMe₃", "note": "[La with 1 PMe₃] → [vacancy] + LaCl₃(PMe₃).", "r²SCAN+rVV10": 4.95, "HSE06-D3(BJ)": 5.2, "rev-vdW-DF2": 4.51, "RPBE": 1.78, "ωB97M-V": 5.54}, {"member": "SMe₂", "note": "[La with 1 SMe₂] → [vacancy] + LaCl₃(SMe₂).", "r²SCAN+rVV10": 4.84, "HSE06-D3(BJ)": 5.07, "rev-vdW-DF2": 4.4, "RPBE": 1.76, "ωB97M-V": 5.4}, {"member": "THF", "note": "[La with 1 THF] → [vacancy] + LaCl₃(THF).", "r²SCAN+rVV10": 4.83, "HSE06-D3(BJ)": 5.02, "rev-vdW-DF2": 4.39, "RPBE": 1.66, "ωB97M-V": 5.4}, {"member": "TMEDA", "note": "[La with 1 TMEDA] → [vacancy] + LaCl₃(TMEDA).", "r²SCAN+rVV10": 3.96, "HSE06-D3(BJ)": 4.18, "rev-vdW-DF2": 3.56, "RPBE": 0.51, "ωB97M-V": 4.6}, {"member": "dmpe", "note": "[La with 1 dmpe] → [vacancy] + LaCl₃(dmpe).", "r²SCAN+rVV10": 5.1, "HSE06-D3(BJ)": 5.41, "rev-vdW-DF2": 4.65, "RPBE": 1.37, "ωB97M-V": 5.76}, {"member": "en", "note": "[La with 1 en] → [vacancy] + LaCl₃(en). With 1 en, 1 of the surface's own Cl has gone to a new site, and that state's energy includes this, on which the methods can differ much.", "r²SCAN+rVV10": 4.74, "HSE06-D3(BJ)": 4.96, "rev-vdW-DF2": 4.32, "RPBE": 1.65, "ωB97M-V": 5.18}, {"member": "py", "note": "[La with 1 py] → [vacancy] + LaCl₃(py).", "r²SCAN+rVV10": 4.84, "HSE06-D3(BJ)": 5.02, "rev-vdW-DF2": 4.38, "RPBE": 1.65, "ωB97M-V": 5.38}], "agreement": {"margin": 0.03, "all methods but RPBE": {"on_each_member's_sign": {"agree": 14, "disagree": 0}, "on_each_pair's_order": {"agree": 68, "disagree": 2, "too_close_to_tell": 21}}, "all methods": {"on_each_member's_sign": {"agree": 14, "disagree": 0}, "on_each_pair's_order": {"agree": 49, "disagree": 21, "too_close_to_tell": 21}}, "HSE06-D3(BJ) against r²SCAN+rVV10": {"on_each_member's_sign": {"agree": 14, "disagree": 0}, "on_each_pair's_order": {"agree": 73, "disagree": 0, "too_close_to_tell": 18}, "mean_difference": 0.214, "mean_absolute_difference_as_percent_of_the_mean_size": 4.5, "mean_absolute_difference_in_changes_between_members_as_percent_of_their_mean_size": 14.9}, "rev-vdW-DF2 against r²SCAN+rVV10": {"on_each_member's_sign": {"agree": 14, "disagree": 0}, "on_each_pair's_order": {"agree": 79, "disagree": 0, "too_close_to_tell": 12}, "mean_difference": -0.439, "mean_absolute_difference_as_percent_of_the_mean_size": 9.2, "mean_absolute_difference_in_changes_between_members_as_percent_of_their_mean_size": 6.1}, "ωB97M-V against r²SCAN+rVV10": {"on_each_member's_sign": {"agree": 14, "disagree": 0}, "on_each_pair's_order": {"agree": 70, "disagree": 1, "too_close_to_tell": 20}, "mean_difference": 0.554, "mean_absolute_difference_as_percent_of_the_mean_size": 11.6, "mean_absolute_difference_in_changes_between_members_as_percent_of_their_mean_size": 23.4}, "RPBE against r²SCAN+rVV10": {"on_each_member's_sign": {"agree": 14, "disagree": 0}, "on_each_pair's_order": {"agree": 60, "disagree": 15, "too_close_to_tell": 16}, "mean_difference": -3.17, "mean_absolute_difference_as_percent_of_the_mean_size": 66.5, "mean_absolute_difference_in_changes_between_members_as_percent_of_their_mean_size": 86.9}}}, {"quantity": "the energy of the whole removal from this site, in eV", "methods_and_checks": ["A model of a step in thermal atomic layer etching. Materials and reagents are varied systematically, so this pair needn't be a known or workable etch. Each value is the energy of its equation's right side less the left, so a large positive one is a very unfavourable step. What isn't in square brackets is a gas. Each gas is the one written molecule, though some would condense or form dimers, as those of Al and Ga do strongly. Plane-wave PAW DFT, with no zero-point terms. Learned potentials proposed the structures, r²SCAN+rVV10 converged them, and any other method is a single point on those. RPBE has no dispersion term, so can put a state that dispersion binds, as it does a large adsorbed molecule, far too high. This sort of step hasn't been checked against measurements on surfaces. With two or more ligands on the atom, one search alone can miss a far lower form. "], "members": [{"member": "CO", "note": "[surface] + CO → [vacancy] + LaCl₃(CO).", "r²SCAN+rVV10": 4.41, "HSE06-D3(BJ)": 4.61, "rev-vdW-DF2": 4.01, "RPBE": 1.91, "ωB97M-V": 4.96}, {"member": "DME", "note": "[surface] + DME → [vacancy] + LaCl₃(DME).", "r²SCAN+rVV10": 3.08, "HSE06-D3(BJ)": 3.3, "rev-vdW-DF2": 2.78, "RPBE": 1.08, "ωB97M-V": 3.48}, {"member": "NH₃", "note": "[surface] + NH₃ → [vacancy] + LaCl₃(NH₃).", "r²SCAN+rVV10": 3.67, "HSE06-D3(BJ)": 3.83, "rev-vdW-DF2": 3.31, "RPBE": 1.24, "ωB97M-V": 4.14}, {"member": "NMe₃", "note": "[surface] + NMe₃ → [vacancy] + LaCl₃(NMe₃).", "r²SCAN+rVV10": 3.45, "HSE06-D3(BJ)": 3.62, "rev-vdW-DF2": 3.11, "RPBE": 1.27, "ωB97M-V": 3.91}, {"member": "N₂H₄", "note": "[surface] + N₂H₄ → [vacancy] + LaCl₃(N₂H₄).", "r²SCAN+rVV10": 3.59, "HSE06-D3(BJ)": 3.82, "rev-vdW-DF2": 3.25, "RPBE": 1.3, "ωB97M-V": 4.13}, {"member": "PEt₃", "note": "[surface] + PEt₃ → [vacancy] + LaCl₃(PEt₃).", "r²SCAN+rVV10": 3.57, "HSE06-D3(BJ)": 3.65, "rev-vdW-DF2": 3.23, "RPBE": 1.36, "ωB97M-V": 4.08}, {"member": "PF₃", "note": "[surface] + PF₃ → [vacancy] + LaCl₃(PF₃).", "r²SCAN+rVV10": 4.42, "HSE06-D3(BJ)": 4.63, "rev-vdW-DF2": 4.11, "RPBE": 2.12, "ωB97M-V": 5.03}, {"member": "PMe₃", "note": "[surface] + PMe₃ → [vacancy] + LaCl₃(PMe₃).", "r²SCAN+rVV10": 3.65, "HSE06-D3(BJ)": 3.76, "rev-vdW-DF2": 3.31, "RPBE": 1.38, "ωB97M-V": 4.19}, {"member": "SMe₂", "note": "[surface] + SMe₂ → [vacancy] + LaCl₃(SMe₂).", "r²SCAN+rVV10": 3.82, "HSE06-D3(BJ)": 3.98, "rev-vdW-DF2": 3.46, "RPBE": 1.52, "ωB97M-V": 4.34}, {"member": "THF", "note": "[surface] + THF → [vacancy] + LaCl₃(THF).", "r²SCAN+rVV10": 3.58, "HSE06-D3(BJ)": 3.78, "rev-vdW-DF2": 3.24, "RPBE": 1.34, "ωB97M-V": 4.04}, {"member": "TMEDA", "note": "[surface] + TMEDA → [vacancy] + LaCl₃(TMEDA).", "r²SCAN+rVV10": 2.71, "HSE06-D3(BJ)": 2.88, "rev-vdW-DF2": 2.43, "RPBE": 0.87, "ωB97M-V": 3.11}, {"member": "dmpe", "note": "[surface] + dmpe → [vacancy] + LaCl₃(dmpe).", "r²SCAN+rVV10": 2.96, "HSE06-D3(BJ)": 3.0, "rev-vdW-DF2": 2.69, "RPBE": 0.93, "ωB97M-V": 3.48}, {"member": "en", "note": "[surface] + en → [vacancy] + LaCl₃(en).", "r²SCAN+rVV10": 2.81, "HSE06-D3(BJ)": 2.98, "rev-vdW-DF2": 2.51, "RPBE": 0.7, "ωB97M-V": 3.25}, {"member": "py", "note": "[surface] + pyridine → [vacancy] + LaCl₃(py).", "r²SCAN+rVV10": 3.56, "HSE06-D3(BJ)": 3.69, "rev-vdW-DF2": 3.18, "RPBE": 1.18, "ωB97M-V": 4.01}], "agreement": {"margin": 0.03, "all methods but RPBE": {"on_each_member's_sign": {"agree": 14, "disagree": 0}, "on_each_pair's_order": {"agree": 77, "disagree": 4, "too_close_to_tell": 10}}, "all methods": {"on_each_member's_sign": {"agree": 14, "disagree": 0}, "on_each_pair's_order": {"agree": 70, "disagree": 11, "too_close_to_tell": 10}}, "HSE06-D3(BJ) against r²SCAN+rVV10": {"on_each_member's_sign": {"agree": 14, "disagree": 0}, "on_each_pair's_order": {"agree": 78, "disagree": 1, "too_close_to_tell": 12}, "mean_difference": 0.161, "mean_absolute_difference_as_percent_of_the_mean_size": 4.6, "mean_absolute_difference_in_changes_between_members_as_percent_of_their_mean_size": 10.7}, "rev-vdW-DF2 against r²SCAN+rVV10": {"on_each_member's_sign": {"agree": 14, "disagree": 0}, "on_each_pair's_order": {"agree": 83, "disagree": 0, "too_close_to_tell": 8}, "mean_difference": -0.333, "mean_absolute_difference_as_percent_of_the_mean_size": 9.5, "mean_absolute_difference_in_changes_between_members_as_percent_of_their_mean_size": 7.4}, "ωB97M-V against r²SCAN+rVV10": {"on_each_member's_sign": {"agree": 14, "disagree": 0}, "on_each_pair's_order": {"agree": 81, "disagree": 0, "too_close_to_tell": 10}, "mean_difference": 0.491, "mean_absolute_difference_as_percent_of_the_mean_size": 13.9, "mean_absolute_difference_in_changes_between_members_as_percent_of_their_mean_size": 12.2}, "RPBE against r²SCAN+rVV10": {"on_each_member's_sign": {"agree": 14, "disagree": 0}, "on_each_pair's_order": {"agree": 75, "disagree": 5, "too_close_to_tell": 11}, "mean_difference": -2.22, "mean_absolute_difference_as_percent_of_the_mean_size": 63.1, "mean_absolute_difference_in_changes_between_members_as_percent_of_their_mean_size": 35.3}}}, {"quantity": "the energy of the whole removal from the bulk crystal, in eV", "methods_and_checks": ["A model of a step in thermal atomic layer etching. Materials and reagents are varied systematically, so this pair needn't be a known or workable etch. Each value is the energy of its equation's right side less the left, so a large positive one is a very unfavourable step. What isn't in square brackets is a gas. Each gas is the one written molecule, though some would condense or form dimers, as those of Al and Ga do strongly. Plane-wave PAW DFT, with no zero-point terms. Learned potentials proposed the structures, r²SCAN+rVV10 converged them, and any other method is a single point on those. RPBE has no dispersion term, so can put a state that dispersion binds, as it does a large adsorbed molecule, far too high. This sort of step hasn't been checked against measurements on surfaces. With two or more ligands on the atom, one search alone can miss a far lower form. "], "members": [{"member": "CO", "note": "[La's share of the crystal] + CO → LaCl₃(CO).", "r²SCAN+rVV10": 2.98, "HSE06-D3(BJ)": 3.16, "rev-vdW-DF2": 2.69, "RPBE": 1.2, "ωB97M-V": 3.32}, {"member": "DME", "note": "[La's share of the crystal] + DME → LaCl₃(DME).", "r²SCAN+rVV10": 1.64, "HSE06-D3(BJ)": 1.85, "rev-vdW-DF2": 1.46, "RPBE": 0.37, "ωB97M-V": 1.83}, {"member": "NH₃", "note": "[La's share of the crystal] + NH₃ → LaCl₃(NH₃).", "r²SCAN+rVV10": 2.23, "HSE06-D3(BJ)": 2.39, "rev-vdW-DF2": 1.99, "RPBE": 0.53, "ωB97M-V": 2.5}, {"member": "NMe₃", "note": "[La's share of the crystal] + NMe₃ → LaCl₃(NMe₃).", "r²SCAN+rVV10": 2.01, "HSE06-D3(BJ)": 2.17, "rev-vdW-DF2": 1.79, "RPBE": 0.56, "ωB97M-V": 2.26}, {"member": "N₂H₄", "note": "[La's share of the crystal] + N₂H₄ → LaCl₃(N₂H₄).", "r²SCAN+rVV10": 2.15, "HSE06-D3(BJ)": 2.37, "rev-vdW-DF2": 1.93, "RPBE": 0.59, "ωB97M-V": 2.49}, {"member": "PEt₃", "note": "[La's share of the crystal] + PEt₃ → LaCl₃(PEt₃).", "r²SCAN+rVV10": 2.13, "HSE06-D3(BJ)": 2.2, "rev-vdW-DF2": 1.91, "RPBE": 0.65, "ωB97M-V": 2.44}, {"member": "PF₃", "note": "[La's share of the crystal] + PF₃ → LaCl₃(PF₃).", "r²SCAN+rVV10": 2.98, "HSE06-D3(BJ)": 3.18, "rev-vdW-DF2": 2.79, "RPBE": 1.4, "ωB97M-V": 3.39}, {"member": "PMe₃", "note": "[La's share of the crystal] + PMe₃ → LaCl₃(PMe₃).", "r²SCAN+rVV10": 2.21, "HSE06-D3(BJ)": 2.31, "rev-vdW-DF2": 1.99, "RPBE": 0.67, "ωB97M-V": 2.55}, {"member": "SMe₂", "note": "[La's share of the crystal] + SMe₂ → LaCl₃(SMe₂).", "r²SCAN+rVV10": 2.38, "HSE06-D3(BJ)": 2.53, "rev-vdW-DF2": 2.14, "RPBE": 0.81, "ωB97M-V": 2.7}, {"member": "THF", "note": "[La's share of the crystal] + THF → LaCl₃(THF).", "r²SCAN+rVV10": 2.14, "HSE06-D3(BJ)": 2.33, "rev-vdW-DF2": 1.92, "RPBE": 0.63, "ωB97M-V": 2.4}, {"member": "TMEDA", "note": "[La's share of the crystal] + TMEDA → LaCl₃(TMEDA).", "r²SCAN+rVV10": 1.27, "HSE06-D3(BJ)": 1.43, "rev-vdW-DF2": 1.11, "RPBE": 0.16, "ωB97M-V": 1.47}, {"member": "dmpe", "note": "[La's share of the crystal] + dmpe → LaCl₃(dmpe).", "r²SCAN+rVV10": 1.52, "HSE06-D3(BJ)": 1.55, "rev-vdW-DF2": 1.36, "RPBE": 0.22, "ωB97M-V": 1.84}, {"member": "en", "note": "[La's share of the crystal] + en → LaCl₃(en).", "r²SCAN+rVV10": 1.37, "HSE06-D3(BJ)": 1.54, "rev-vdW-DF2": 1.19, "RPBE": -0.01, "ωB97M-V": 1.6}, {"member": "py", "note": "[La's share of the crystal] + pyridine → LaCl₃(py).", "r²SCAN+rVV10": 2.12, "HSE06-D3(BJ)": 2.24, "rev-vdW-DF2": 1.86, "RPBE": 0.47, "ωB97M-V": 2.37}], "agreement": {"margin": 0.03, "all methods but RPBE": {"on_each_member's_sign": {"agree": 14, "disagree": 0}, "on_each_pair's_order": {"agree": 77, "disagree": 4, "too_close_to_tell": 10}}, "all methods": {"on_each_member's_sign": {"agree": 13, "disagree": 0, "too_close_to_tell": 1}, "on_each_pair's_order": {"agree": 70, "disagree": 11, "too_close_to_tell": 10}}, "HSE06-D3(BJ) against r²SCAN+rVV10": {"on_each_member's_sign": {"agree": 14, "disagree": 0}, "on_each_pair's_order": {"agree": 78, "disagree": 1, "too_close_to_tell": 12}, "mean_difference": 0.151, "mean_absolute_difference_as_percent_of_the_mean_size": 7.3, "mean_absolute_difference_in_changes_between_members_as_percent_of_their_mean_size": 10.5}, "rev-vdW-DF2 against r²SCAN+rVV10": {"on_each_member's_sign": {"agree": 14, "disagree": 0}, "on_each_pair's_order": {"agree": 83, "disagree": 0, "too_close_to_tell": 8}, "mean_difference": -0.214, "mean_absolute_difference_as_percent_of_the_mean_size": 10.3, "mean_absolute_difference_in_changes_between_members_as_percent_of_their_mean_size": 7.4}, "ωB97M-V against r²SCAN+rVV10": {"on_each_member's_sign": {"agree": 14, "disagree": 0}, "on_each_pair's_order": {"agree": 81, "disagree": 0, "too_close_to_tell": 10}, "mean_difference": 0.288, "mean_absolute_difference_as_percent_of_the_mean_size": 13.8, "mean_absolute_difference_in_changes_between_members_as_percent_of_their_mean_size": 12.5}, "RPBE against r²SCAN+rVV10": {"on_each_member's_sign": {"agree": 13, "disagree": 0, "too_close_to_tell": 1}, "on_each_pair's_order": {"agree": 75, "disagree": 5, "too_close_to_tell": 11}, "mean_difference": -1.49, "mean_absolute_difference_as_percent_of_the_mean_size": 71.7, "mean_absolute_difference_in_changes_between_members_as_percent_of_their_mean_size": 35.6}}}]}